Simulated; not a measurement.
{"reaction": "MoOCl3 + H2 → MoH(OH)Cl3", "what": "Addition in the gas: the H–H bond of H2 adds across Mo=O, with H going to Mo.", "about": "One reaction of two uncharged molecules in the gas. The first is a precursor for atomic layer or chemical vapour deposition, a fragment of one or the product of its earlier exchanges, and the other a co-reactant, etchant, by-product or radical that it may meet. Such reactions run where doses overlap, and are only analogues of those on a surface. The reaction was listed by rule, so the same pair may react faster in another way, and its molecules may never have been made. Each is taken as a monomer, though some, such as BH3 and many of Al's, dimerise. Formulas show which atoms are joined, and no multiple bonds.", "method": {"program": "PySCF 2.15.1, in Gaussian basis sets with density fitting. Elements beyond Kr have scalar-relativistic core potentials, and lighter ones no relativity.", "search": "The learned potential OrbMol-v2 searched each molecule's shapes, conformers and spins. It sought the path from random guesses with the bonds half made, and by drawing the free molecules together, and followed each saddle down on both sides. Isomers of one complex are taken to interconvert freely.", "structures": "The lowest few forms of each molecule and the lowest path's saddles were relaxed in ωB97X-D3(BJ), in def2-TZVP with def2-SVP on C and H. So were that path's intermediates, and the reactants' complex and the deepest one where the potential binds them by over 34 kJ/mol, in one whole spin. That functional also gave the harmonic vibrations (by finite differences), the dipoles, the Mayer bond orders and the Hirshfeld charges, whose free atoms are spherical, spin-restricted Hartree–Fock ones.", "energies": "Single points on those structures in def2-TZVPD, with no counterpoise correction. ωB97M-V is the main method, and each molecule has the spin that is lowest in it. Open shells are unrestricted, and so is a singlet saddle, pair's complex or molecule with a partly filled d shell, where ωB97X-D3(BJ) finds that lower. Those states were tested for stability only in that functional, from which the others start. The d⁰ molecules of Cr, Ru and Os were tested too, unless a doubt says otherwise, but are taken as open shells only where all four functionals prefer that by 8 kJ/mol or more, since exact exchange favours it. Other singlet molecules are restricted and untested. r²SCAN has no exact exchange, and usually puts barriers too low. Spin–orbit coupling is left out, but for the levels of free O, OH and halogen atoms, which are from separate first-order PBE0 runs in our DFT code.", "CCSD(T)": "On restricted Hartree–Fock orbitals with a frozen core, in def2-TZVPP, plus MP2's change on going to def2-QZVPP. It isn't extrapolated to a complete basis. Transition metals' outer s and p shells, and the d shells of Ga to Br and In to I, are correlated in these valence bases with no counterpoise correction, which overbinds their saddles and complexes (by up to 26 kJ/mol, or 39%, in a few tests in MP2).", "thermal_terms": "Ideal gases at 1 bar, of rigid rotors with unscaled harmonic vibrations, each in one conformer. The entropy of modes under about 100 cm⁻¹ is damped by Grimme's formula. All the methods share these terms.", "rates": "Transition-state theory from the free reactants over each saddle, with Eckart's tunnelling. That is in series with their meeting, as hard spheres 5 Å across, and with the products' parting, by detailed balance with such a meeting (or for a single product, with its falling apart at kT/h). They're forward rates, in the limit of high pressure, with any complex in a steady state. An error of 10 kJ/mol changes one eightfold at 300 °C. The shared entropies' error can be tenfold too, and isn't in the spread."}, "known_errors": ["Against measurements on small molecules, ωB97M-V missed three of our five marks. Its reaction enthalpies are off by 7 kJ/mol on average (8%) in 27 cases with no transition metal, which passed, and by 20 (24%) in 14 with one, which missed. Its 16 rates of abstraction are off threefold on average, which passed. Its 12 other rates are off twentyfold, and their changes between like cases by 106%, which missed. The worst are its only two of transition metals: Ti(NMe2)4 with NH3 is ten million times too slow, for no known reason, and Fe(CO)4 with H2, which changes spin, 20,000 times too fast. Its 20 activation energies are off by 7 kJ/mol (42%), which missed. In that order CCSD(T), which lacks that Ti case, is off by 6%, 16%, elevenfold, eightfold and 21%. Four more cases have no calculated rate. Nearly all the rates are of silanes and germanes, and none is of Mo, W, Ru, Rh or Ir, nor of an exchange between centres, a silylation, an addition to an oxo or a transfer of O.", "In 47 random cases with a rate, most of them small, a separate search from other random starts gave one over ten times higher in 1 (2%), by 300,000 times, and over ten times lower in 2.", "DFT refines only the potential's lowest saddle for a stage, unless that fails. "], "molecules": {"MoOCl3": {"spin": "doublet", "charges_e": ["Mo +0.76"], "dipole_D": 0.93, "symmetry_number": 1}, "H2": {"spin": "singlet", "reacting_bonds": ["H–H 0.76 Å, order 1.00"], "dipole_D": 0.0, "symmetry_number": 2}, "MoH(OH)Cl3": {"spin": "doublet", "reacting_bonds": ["Mo–H 1.64 Å, order 0.94", "H–O 0.97 Å, order 0.93"], "charges_e": ["Mo +0.69"], "dipole_D": 3.24, "symmetry_number": 1}}, "the_parted_bond_in_the_product": "H–H 3.84 Å, order 0.00", "reaction_enthalpy_at_298_K_kJ_mol": {"ωB97M-V": 61.1, "PW6B95-D3(BJ)": 66.5, "PBE0-D3(BJ)": 57.3, "r²SCAN-D4": 72.0, "CCSD(T)": 82.7, "range": "25.4 kJ/mol, 37% of their mean size", "signs": "agree"}, "of_which_zero_point_kJ_mol": 21.1, "reaction_entropy_at_298_K_J_mol_K": -118.8, "ωB97M-V_reaction_free_energy_at_1_bar_kJ_mol": {"100 °C": 105.3, "200 °C": 117.0, "300 °C": 128.8, "400 °C": 140.5}, "paths": [{"whole_spin": "doublet", "tries": 192, "path": "The lowest found. A lower one may exist.", "stages": [{"saddle_between": "the reactants' complex and the product, by descents in DFT", "imaginary_mode_cm-1": "1489i", "enthalpy_over_the_free_reactants_at_298_K_kJ_mol": {"ωB97M-V": 160.6, "PW6B95-D3(BJ)": 160.3, "PBE0-D3(BJ)": 146.8, "r²SCAN-D4": 151.6, "CCSD(T)": 167.7, "range": "20.9 kJ/mol, 13% of their mean size", "signs": "agree"}, "of_which_zero_point_kJ_mol": 11.2, "entropy_at_298_K_J_mol_K": -128.5, "parting": ["H–H 1.26 Å, order 0.25"], "forming": ["Mo–H 1.80 Å, order 0.68", "H–O 1.16 Å, order 0.53"], "other_bonds_between_the_two": ["Mo–H 1.87 Å, order 0.22"], "charge_on_the_first_reactants_atoms_e": -0.07, "spin_on_them": 1.0, "structure_Å": "Mo 0.00 0.00 0.00; Cl 0.46 0.30 2.18; Cl 1.65 -1.57 -0.19; Cl -1.56 -1.46 -0.71; O 0.24 1.39 -1.02; H -1.43 1.02 0.38; H -0.75 1.64 -0.48"}]}], "rates": {"°C": [100, 200, 300, 400], "log10_rate_constant_cm3_per_molecule_and_s": {"ωB97M-V": [-34.8, -30.3, -27.2, -25.0], "PW6B95-D3(BJ)": [-34.8, -30.2, -27.2, -25.0], "PBE0-D3(BJ)": [-32.9, -28.7, -26.0, -24.0], "r²SCAN-D4": [-33.6, -29.3, -26.4, -24.3], "CCSD(T)": [-35.8, -31.0, -27.9, -25.6], "range": [2.9, 2.3, 1.9, 1.6]}, "ωB97M-V_log10_chance_per_collision": [-26.0, -21.5, -18.5, -16.4], "ωB97M-V_limited_at_300_°C_by": "a saddle", "ωB97M-V_tunnelling_factor_at_the_highest_saddle": [6.4, 2.7, 1.9, 1.6]}, "doubts": ["A single product has to lose its energy in collisions, so at a reactor's low pressure the rate can be far lower, or the product may fall apart in another way."], "run_times": ["search over shapes, conformers and spins, with the learned potential OrbMol-v2, 3 runs (2 to 7 atoms): 12 to 20 s each on 4 vCPUs (AMD EPYC, Intel Xeon).", "ωB97X-D3(BJ) relaxations and vibrations, and single points in four functionals, in PySCF, 2 runs (5 to 7 atoms): 859 to 1,371 s each on 16 vCPUs (AMD EPYC).", "ωB97X-D3(BJ) relaxations and vibrations, and single points in four functionals, in PySCF (2 atoms): 8 s on 4 vCPUs (AMD EPYC).", "search for a reaction's path, with the learned potential OrbMol-v2, 2 runs (7 atoms): 130 to 229 s each on 16 vCPUs (AMD EPYC).", "ωB97X-D3(BJ) saddle search and vibrations, and single points in four functionals, in PySCF (7 atoms): 2,095 s on 8 vCPUs (AMD EPYC).", "CCSD(T) in a triple-zeta basis, and MP2 in that and a quadruple-zeta one, in PySCF, 3 runs (5 to 7 atoms): 1,049 to 4,219 s each on 16 vCPUs (AMD EPYC).", "CCSD(T) in a triple-zeta basis, and MP2 in that and a quadruple-zeta one, in PySCF (2 atoms): 4 s on 4 vCPUs (AMD EPYC)."]}